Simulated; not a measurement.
{"film": "amorphous In–Al–Zn oxide (In:Al:Zn = 3:1:2)", "defect": "an oxygen vacancy", "series": "Oxygen vacancies in amorphous In–Al–Zn oxide (In:Al:Zn = 3:1:2), from site to site", "method": "Plane-wave PAW DFT in our DFT code, at the one k-point (¼, ¼, ¼) and at the film's own fixed lattice. r²SCAN found the structures, with the middle of a smooth cutoff at 330 eV in the searches and then at 540 eV. HSE06, DD-PBE0 and HISS are single points at those structures, at 510 eV. DD-PBE0 has 1/ε∞ = 0.274 of exact exchange, by the film's calculated ε∞, and HISS is a double range-separated hybrid. An even number of electrons was relaxed without spin, and then tested for a lower magnetic state in r²SCAN, but in the hybrids only at saddles with a narrow gap. \"HSE06, relaxed\" is no single point, but has each structure converged again in HSE06. At each charge DFT relaxed starting structures about the site, and for a full shell that stayed there a learned potential proposed more. The lowest form at the site was taken, which needn't be the lowest in the cell. Where hops were searched, it then settled, step by step, into any lower minimum that it reaches with its electrons kept, either over less than 0.2 eV or, if that minimum is no hop away, by a way no higher than its lowest hop. Values are for the settled form unless they say otherwise. A vacancy lies at that O site of the perfect film which is left over when all O are matched to those by the least movement, so it can move while trapped electrons stay on some of the same metals. An ionised one often settles at another site, and its main level then includes that move. Annealing, which wasn't done, would let an ionised one find lower sites and the glass close up further about it, and so raise its levels. Where no other start held two electrons, some moved metals or an O by 1 to 3 Å to make room for them, and how fast such a form arises is unknown. A hop moves an O or H by over 1.5 Å to another site, or changes what an H is bonded to. It keeps any trapped electrons at every minimum and saddle on its way, and in r²SCAN has a barrier back of at least 0.15 eV. Its barrier is r²SCAN's highest saddle over the start, with no zero-point energy or correction for images. Where it has several, those within 0.1 eV of that one were tested too, and some lower ones, as where its prefactor is large. Its rate adds the waiting time over any of them that lengthens the wait by a quarter or more in some method. An untested one may still be the slowest. A rate is along that one way, and counts no time in any minimum but the start. A hop's end may fall further. A single hop may be undone, so these aren't the activation energies of diffusion. Climbing-image nudged elastic bands (NEBs) ran towards the likeliest neighbouring minima. A saddle was sought at each hump, and any that converged was relaxed down both sides, until saddles, or NEBs with no hump, joined the two ends, or a few rounds had run. The lowest hops found are given, with each sort of end in turn. Rates are from harmonic transition-state theory with quantum modes and no thermal expansion, times Skodje and Truhlar's tunnelling factor for a parabolic barrier. A prefactor is one saddle's rate divided by exp(−barrier/kT), so it includes the zero-point energy, which the barrier leaves out. Every method's rate has r²SCAN's prefactor, in which any other mode within 15 cm⁻¹ of zero counts as 15. The modes are the whole cell's, at the lower cutoff. Structures and charges are r²SCAN's. A metal counts as bonded to O and to H within 2.65 and 2.45 Å for In, 2.35 and 2.2 Å for Al and 2.5 and 2.25 Å for Zn. A bond to O is broken or made if it passes that by 0.15 Å on both sides. Coordinates are in Å from the O, the vacant site, the H or the middle of two H.", "film's_making": "The film is modelled by 6 cubic and periodic cells of 154 atoms, with no surface and no hydrogen of their own. They're fully oxidised (In at +3, Al at +3, Zn at +2), so no cation dopes them, and they have no carriers. A learned potential cooled each from a melt, at 30 K/ps from 1,900 to 700 K, at no pressure. Its cations began mixed at random, and cells so small can't show whether they would separate. r²SCAN relaxed the cells to zero pressure, though a cube keeps a shear stress, mostly of 1 to 2 GPa, and aged them: it put a vacancy (neutral, and +2) or a proton at each O, or a hydride beside each metal atom, relaxed, undid that and relaxed again, and kept forms that were over 0.04 eV lower with no O–O or metal–metal bond. A wider search can still find lower ones. A sputtered or ALD film isn't made so, and its structure may differ.", "known_errors": "A random sample of defects was repeated, across some tens of amorphous oxides of In or Sn with various other cations. At the same structures, 55 r²SCAN barriers differed in VASP by 0.04 eV (root mean square; 5% of their mean). Against the RPA at the same structures, 227 barriers differed by 14% of their mean in r²SCAN, 8% in HSE06, 7% in DD-PBE0 and 18% in HISS (root mean squares). On average r²SCAN's were 7% lower, and HISS's 7% higher. The following tests are of the same methods in amorphous In–Ga–Zn oxides, and not in this film. At 34 sites r²SCAN's search was repeated with twice the effort and another seed. Of their 50 lowest barriers, 37 stayed within 0.05 eV. The rest moved by a median of 24%, and three several-fold, mostly as the defect began in another form. At the full cutoff and with opposite finite differences, 12 hops' r²SCAN prefactors moved by 0.08 of a decade (root mean square; 20%), but the harmonic approximation itself wasn't tested. Converged again in cells eight times as large, in r²SCAN at the lower cutoff, 61 barriers moved by 0.10 eV (root mean square; 12% of their mean), and most where the defect rearranges the film widely. Nine more had saddles whose filled level lay over r²SCAN's conduction edge or within 0.3 eV of it, and at least four of those ionised. Even with their electrons kept at the defect, the nine fell by 25% on average (17% in HSE06 at those structures), and two by over 75%. ", "lab_check": "Nothing that this method gives for defects in this film has been checked against measurements. Against six measured amorphous oxides with Sn or Mg, HSE06's gaps were on average 31% too narrow, and HISS's and DD-PBE0's 12 and 15% off (root mean squares). What follows is of the same method in oxides of In, Ga and Zn alone. We found no measured barrier or rate that is known to be this defect's, so these values are unchecked. Models of films' anneals and transistors' drift that were built on like calculations have missed their tests against measurements.", "cell": {"atoms": "In33 Al11 Zn22 O88", "side_Å": 12.48, "film's_density_g/cm³": 5.88}, "site": "cell 1, site 115 (InAlZn2), an O that was chosen at random, apart from its cell's others", "charges": [{"charge": "+2", "start": {"vacant_O_site_in_the_perfect_film": {"its_metals_(and_how_many_O_each_has)": "Al at 1.75 Å (4 O), Zn at 2.00 Å (4 O), Zn at 2.05 Å (4 O), In at 2.13 Å (6 O)", "Bader_charge_e": -1.46, "electron's_potential_energy_over_the_mean_at_O_eV": -0.47}}, "search": "11 relaxations at neighbouring places, 22 NEBs and 22 saddles", "hops": [{"hop": "the vacancy moves", "saddles_on_the_way": 3, "at_the_highest": "a rearrangement on the way", "film's_change": {"furthest_move": "O by 1.61 Å", "move_over_0.5_Å": "8 O, 3 Zn and 2 In", "bonds_broken": "4 In–O and 4 Zn–O", "bonds_made": "5 In–O, 2 Al–O and 5 Zn–O"}, "saddle": {"its_unstable_mode_moves_most": "O", "moving_O's_metals": "Al at 1.77 Å (4 O), In at 2.11 Å (6 O), In at 2.19 Å (6 O)", "atoms_within_3.5_Å_of_the_moving_O_xyz": "O 0.00 0.00 0.00; Al 1.76 -0.19 0.15; In -1.86 -0.05 -1.01; In -0.36 -0.27 2.14; Al 0.46 -2.32 -1.11; O 1.81 0.08 1.90; O -1.38 -2.13 -0.79; O 1.93 -1.92 -0.18; O -1.32 2.16 -1.14; O 2.67 0.65 -1.05; O -0.19 -2.35 2.02; O -0.33 1.73 2.83; O 0.79 -1.79 -2.70; In -0.06 3.36 0.25; O -3.30 0.69 0.51", "imaginary_wavenumber_cm⁻¹": 80}, "end": {"metals_about_the_emptied_site": "InAlZn2"}, "end_over_the_start_eV": {"r²SCAN": 0.12, "HSE06": 0.06, "DD-PBE0": 0.05, "HISS": 0.05, "HSE06, relaxed": 0.05}, "barrier_eV": {"r²SCAN": 0.4, "HSE06": 0.34, "DD-PBE0": 0.33, "HISS": 0.3, "HSE06, relaxed": 0.33}, "barrier's_range_across_methods": {"eV": 0.1, "percent_of_their_mean": 30}, "zero-point_change_eV": 0.01, "other_saddles_that_slow_it": [{"over_r²SCAN's_highest_eV": {"r²SCAN": -0.01, "HSE06": 0.06, "DD-PBE0": 0.06, "HISS": 0.08}, "imaginary_wavenumber_cm⁻¹": 48, "zero-point_change_eV": 0.0, "prefactor_THz": {"100 °C": 2.4, "250 °C": 2.5, "400 °C": 2.5}}, {"over_r²SCAN's_highest_eV": {"r²SCAN": -0.1, "HSE06": 0.01, "DD-PBE0": 0.03, "HISS": 0.15}, "imaginary_wavenumber_cm⁻¹": 56, "zero-point_change_eV": -0.05, "prefactor_THz": {"100 °C": 13.0, "250 °C": 10.0, "400 °C": 9.7}}], "rates": {"100 °C": {"prefactor_THz": 0.69, "log10_of_the_rate_per_second": {"r²SCAN": 6.3, "HSE06": 6.8, "DD-PBE0": 6.9, "HISS": 6.8, "HSE06, relaxed": 6.9}, "range_in_decades": 0.6}, "250 °C": {"prefactor_THz": 0.7, "log10_of_the_rate_per_second": {"r²SCAN": 7.9, "HSE06": 8.3, "DD-PBE0": 8.3, "HISS": 8.3, "HSE06, relaxed": 8.3}, "range_in_decades": 0.5}, "400 °C": {"prefactor_THz": 0.7, "log10_of_the_rate_per_second": {"r²SCAN": 8.7, "HSE06": 9.0, "DD-PBE0": 9.1, "HISS": 9.1, "HSE06, relaxed": 9.1}, "range_in_decades": 0.4}}, "notes": ["Its rates count the other saddles given too, while the barrier and the prefactor beside them are those of r²SCAN's highest alone. A height over it is from single points at both saddles, as the search left them, with spin tested only at a narrow gap. Relaxed HSE06 takes HSE06's."]}, {"hop": "the vacancy moves", "saddles_on_the_way": 3, "at_the_highest": "a rearrangement on the way", "film's_change": {"furthest_move": "O by 2.25 Å", "move_over_0.5_Å": "9 O and 3 Zn", "bonds_broken": "5 In–O, 1 Al–O and 7 Zn–O", "bonds_made": "2 In–O, 1 Al–O and 6 Zn–O"}, "saddle": {"its_unstable_mode_moves_most": "O", "moving_O's_metals": "Zn at 1.91 Å (4 O), Zn at 1.98 Å (4 O), In at 2.09 Å (5 O), In at 2.62 Å (6 O)", "atoms_within_3.5_Å_of_the_moving_O_xyz": "O 0.00 0.00 0.00; Zn -0.13 -0.39 -1.86; Zn 1.73 -0.73 0.63; In -0.76 1.02 1.66; Al 0.86 2.17 -0.69; O -0.92 2.39 -0.02; In -1.36 -2.05 0.91; O 1.42 1.05 -1.95; O 0.72 -2.46 0.66; O 1.12 -0.27 2.47; O -2.35 -0.26 1.78; O -1.26 0.96 -2.76; O 0.53 -2.05 -2.51; O 2.17 2.56 0.50; In -2.65 1.70 -1.41; O 3.45 -0.09 0.06", "imaginary_wavenumber_cm⁻¹": 183}, "end": {"metals_about_the_emptied_site": "In3Zn"}, "end_over_the_start_eV": {"r²SCAN": -0.42, "HSE06": -0.54, "DD-PBE0": -0.57, "HISS": -0.79, "HSE06, relaxed": -0.59}, "barrier_eV": {"r²SCAN": 0.59, "HSE06": 0.61, "DD-PBE0": 0.62, "HISS": 0.66, "HSE06, relaxed": 0.58}, "barrier's_range_across_methods": {"eV": 0.08, "percent_of_their_mean": 13}, "zero-point_change_eV": -0.02, "rates": {"100 °C": {"prefactor_THz": 10.0, "log10_of_the_rate_per_second": {"r²SCAN": 5.1, "HSE06": 4.8, "DD-PBE0": 4.6, "HISS": 4.1, "HSE06, relaxed": 5.2}, "range_in_decades": 1.1}, "250 °C": {"prefactor_THz": 8.8, "log10_of_the_rate_per_second": {"r²SCAN": 7.3, "HSE06": 7.1, "DD-PBE0": 7.0, "HISS": 6.6, "HSE06, relaxed": 7.4}, "range_in_decades": 0.8}, "400 °C": {"prefactor_THz": 8.3, "log10_of_the_rate_per_second": {"r²SCAN": 8.5, "HSE06": 8.4, "DD-PBE0": 8.3, "HISS": 8.0, "HSE06, relaxed": 8.6}, "range_in_decades": 0.6}}}, {"hop": "the vacancy moves", "saddles_on_the_way": 1, "film's_change": {"furthest_move": "O by 2.00 Å", "move_over_0.5_Å": "8 O, 2 Zn and 1 Al", "bonds_broken": "5 In–O and 4 Zn–O", "bonds_made": "2 In–O and 4 Zn–O"}, "saddle": {"its_unstable_mode_moves_most": "O", "moving_O's_metals": "Al at 1.72 Å (4 O), In at 2.01 Å (5 O), Zn at 2.24 Å (5 O)", "atoms_within_3.5_Å_of_the_moving_O_xyz": "O 0.00 0.00 0.00; Al 1.46 0.65 -0.64; In -0.59 -0.80 1.75; Zn -0.11 -1.79 -1.34; O -1.70 -1.88 -0.08; O 1.87 -0.54 -1.86; O 0.92 2.12 -1.39; O -1.18 -0.56 -2.58; O 2.58 1.19 0.59; In -2.71 -0.33 -1.14; O 0.38 0.67 2.94; In -0.83 2.91 -0.56; Zn 2.05 -2.33 0.93; O -2.68 1.84 -0.81; O 1.20 -1.74 2.64", "imaginary_wavenumber_cm⁻¹": 134}, "end": {"metals_about_the_emptied_site": "In3Zn"}, "end_over_the_start_eV": {"r²SCAN": 0.05, "HSE06": -0.09, "DD-PBE0": -0.12, "HISS": -0.31}, "barrier_eV": {"r²SCAN": 0.72, "HSE06": 0.65, "DD-PBE0": 0.64, "HISS": 0.6, "HSE06, relaxed": 0.65}, "barrier's_range_across_methods": {"eV": 0.12, "percent_of_their_mean": 18}, "zero-point_change_eV": 0.0, "rates": {"100 °C": {"prefactor_THz": 34.0, "log10_of_the_rate_per_second": {"r²SCAN": 3.9, "HSE06": 4.8, "DD-PBE0": 4.9, "HISS": 5.5, "HSE06, relaxed": 4.7}, "range_in_decades": 1.6}, "250 °C": {"prefactor_THz": 38.0, "log10_of_the_rate_per_second": {"r²SCAN": 6.7, "HSE06": 7.3, "DD-PBE0": 7.4, "HISS": 7.8, "HSE06, relaxed": 7.3}, "range_in_decades": 1.1}, "400 °C": {"prefactor_THz": 40.0, "log10_of_the_rate_per_second": {"r²SCAN": 8.2, "HSE06": 8.7, "DD-PBE0": 8.8, "HISS": 9.1, "HSE06, relaxed": 8.7}, "range_in_decades": 0.9}}, "notes": ["At the end, relaxing in HSE06 led to another structure, with a move of 1.1 Å, so that has no value."]}]}, {"charge": "0", "start": {"vacant_O_site_in_the_perfect_film": {"its_metals_(and_how_many_O_each_has)": "Al at 1.75 Å (4 O), Zn at 2.00 Å (4 O), Zn at 2.05 Å (4 O), In at 2.13 Å (6 O)", "Bader_charge_e": -1.46, "electron's_potential_energy_over_the_mean_at_O_eV": -0.47}, "trapped_electrons": {"of_the_highest_filled_level": "In with 4 O has 15% (and gains 0.86 e), Zn with 3 O has 12% (and gains 0.33 e), Al with 3 O has 12% (and gains 0.18 e)", "closest_of_those_metals": "In–Zn at 2.66 Å, against 3.12 in the perfect film"}}, "search": "12 relaxations at neighbouring places, 16 NEBs and 14 saddles", "ionising": "It can give electrons to the conduction band. In r²SCAN the lowest such way found has its top 0.50 eV over the start. That is only an upper bound, and has no rate, since the band lies well over its true edge at this k-point. That way is lower than any hop that was found at this charge, so in r²SCAN it would probably ionise first.", "hops": [{"hop": "the vacancy moves", "saddles_on_the_way": 1, "film's_change": {"furthest_move": "O by 3.04 Å", "move_over_0.5_Å": "2 O and 2 Zn", "bonds_broken": "3 In–O, 2 Al–O and 2 Zn–O", "bonds_made": "2 In–O, 1 Al–O and 4 Zn–O"}, "saddle": {"its_unstable_mode_moves_most": "O", "moving_O's_metals": "Al at 1.80 Å (4 O), Zn at 1.92 Å (3 O), In at 2.07 Å (5 O)", "atoms_within_3.5_Å_of_the_moving_O_xyz": "O 0.00 0.00 0.00; Al 0.40 0.74 1.59; Zn 0.88 -1.53 -0.75; In -1.93 0.69 -0.25; O -0.98 1.84 1.33; O 2.15 1.08 1.54; O 2.51 -0.73 -1.21; O 1.46 2.24 -1.12; Al 0.49 1.64 -2.39; O -0.57 -2.36 -1.73; In 0.03 -2.68 1.40; O -2.24 -2.11 1.17; O -2.65 -0.58 -1.86; O 0.11 0.37 3.28; In 3.15 1.12 -0.40", "imaginary_wavenumber_cm⁻¹": 138}, "end": {"trapped_electrons": {"of_the_highest_filled_level": "In with 3 O has 15% (and gains 0.83 e), Zn with 3 O has 12% (and gains 0.31 e), Al with 3 O has 10% (and gains 0.17 e)", "closest_of_those_metals": "In–Zn at 2.58 Å, against 2.91 in the perfect film"}, "metals_about_the_emptied_site": "In2AlZn"}, "end_over_the_start_eV": {"r²SCAN": -0.19, "HSE06": -0.24, "DD-PBE0": -0.26, "HISS": -0.32, "HSE06, relaxed": -0.24}, "barrier_eV": {"r²SCAN": 1.91, "HSE06": 2.01, "DD-PBE0": 2.08, "HISS": 2.28, "HSE06, relaxed": 2.0}, "barrier's_range_across_methods": {"eV": 0.37, "percent_of_their_mean": 18}, "zero-point_change_eV": -0.03, "rates": {"100 °C": {"prefactor_THz": 140.0, "log10_of_the_rate_per_second": {"HSE06": -13.0, "DD-PBE0": -14.0, "HISS": -16.6, "HSE06, relaxed": -12.9}, "range_in_decades": 3.7}, "250 °C": {"prefactor_THz": 140.0, "log10_of_the_rate_per_second": {"HSE06": -5.2, "DD-PBE0": -5.9, "HISS": -7.8, "HSE06, relaxed": -5.2}, "range_in_decades": 2.6}, "400 °C": {"prefactor_THz": 140.0, "log10_of_the_rate_per_second": {"HSE06": -0.9, "DD-PBE0": -1.4, "HISS": -2.9, "HSE06, relaxed": -0.9}, "range_in_decades": 2.0}}, "notes": ["At the saddle, in r²SCAN, the highest filled level lies over the conduction edge or within 0.3 eV of it, so in a larger cell the band may take its electrons."]}], "notes": ["The search went on past any minimum in which its electrons stayed on the same two metals, or in the same lone pair of a Sn, Sb or Ge, and counted that as its own site."]}], "note_on_the_runs": "A run of rough relaxations has up to four, with the time of all and the steps of the longest.", "run_times": ["rough r²SCAN relaxations of a search, in our DFT code, 6 runs (153 atoms): 251 to 1,103 s each on 4 vCPUs (AMD EPYC, Intel Xeon).", "rough r²SCAN bands, with their saddles and descents, in our DFT code, 38 runs (153 atoms): 153 to 4,769 s each on 4 vCPUs (AMD EPYC, AMD EPYC 9755, Intel Xeon).", "r²SCAN saddle search and single point, in our DFT code, 5 runs (153 atoms): 273 to 346 s each on 8 vCPUs (AMD EPYC 9755).", "single points in HSE06, DD-PBE0, HISS, with the search for lower states, in our DFT code, 8 runs (153 atoms): 35 to 92 s each on one H100.", "HSE06 saddle search and single point, in our DFT code, 4 runs (153 atoms): 31 to 43 s each on one H100.", "r²SCAN relaxation and single point, in our DFT code, 4 runs (153 atoms): 214 to 284 s each on 8 vCPUs (AMD EPYC 9755).", "HSE06 relaxation and single point, in our DFT code, 4 runs (153 atoms): 21 to 23 s each on one H100.", "the whole cell's rough r²SCAN force constants, by finite differences, in our DFT code, 8 runs (153 atoms): 134 to 233 s each on one H100.", "single points in r²SCAN, HSE06, DD-PBE0, HISS, with the search for lower states, in our DFT code, 3 runs (153 atoms): 37 to 44 s each on one H100."]}